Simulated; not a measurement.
{"formula": "Y5NiGa2", "space_group": "Pbam", "property": "plasma frequency and Fermi velocity", "method": {"name": "r²SCAN", "program": "The DFT code and BoltzTraP2 26.3.1", "known_error": "In our tests on 28 metals, its plasma frequencies missed the measured ones by 13% in the median and were mostly too high, most of all in the magnets Fe and FeSn, at 1.7 and 2.6 times the measured."}, "notes": ["BoltzTraP2 interpolated the bands from 1656 irreducible k-points. The sums over the Fermi surface are at 300 K, without spin–orbit coupling. The plasma frequency is Drude's, unscreened. All electrons are taken to have one mean free path λ, which isn't calculated. Correlations that make electrons heavier are left out."], "values": {"plasma_frequency_eV": 1.86, "rms_fermi_velocity_1e5_m_per_s": 2.09, "resistivity_times_mean_free_path_1e-16_ohm_m2": 31.6, "lowest_plasma_frequency_eV": 1.36, "highest_plasma_frequency_eV": 2.19, "resistivity_times_mean_free_path_along_best_axis_1e-16_ohm_m2": 23.9, "resistivity_times_mean_free_path_along_worst_axis_1e-16_ohm_m2": 54.0}, "structure": {"cell": {"a": 7.235, "b": 12.132, "c": 4.531}, "sites": [["Y", "2a", 0, 0, 0], ["Y", "4g", 0.1441, 0.29, 0], ["Y", "4h", 0.1815, 0.5803, 0.5], ["Ni", "2c", 0, 0.5, 0], ["Ga", "4h", 0.0795, 0.835, 0.5]], "relaxed_in": "r²SCAN", "starting_structure": "a guess, made by putting other elements into a known structure and scaling its cell"}, "ground_state": {"method": "r²SCAN", "program": "dft", "energy_above_hull_meV_per_atom": 46, "magnetic_order": "none"}, "notes_on_the_results": {"notes": ["The plasma frequency is 2.19 eV along a, 1.94 along c and 1.36 along b, with a root mean square of 1.86. On their own k-mesh, these sums have 0.75 states per eV and atom at the Fermi level.", "The resistivity times λ is 23.9 × 10⁻¹⁶ Ω m² along a, 29.0 along c and 54.0 along b, with a harmonic mean of 31.6."]}, "run_times": {"this_property": ["r²SCAN single point with band energies, 10 runs (16 atoms, 126 k-points): from 13 s (bands at 42 k-points) to 1.8 min (bands at 828 k-points) on 16 vCPUs, summing to 9.1 min.", "BoltzTraP2, band interpolation and Boltzmann transport, 5 runs (16 atoms, 12 bands): from 3 s (42 irreducible k-points) to 19 s (1,656 irreducible k-points) on 4 vCPUs (AMD EPYC), summing to 34 s.", "Together these used 2.5 vCPU-hours."]}}